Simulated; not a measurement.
{"formula": "TaPt4Be3", "space_group": "P4/mmm", "property": "orbital make-up of the electronic states", "method": {"name": "r²SCAN, with Löwdin's projections of the states", "program": "our DFT code", "known_error": "In our tests on 61 crystals, our DFT code and VASP agreed within 0.05 eV on a centre and 1 point on a share nine times in ten, but another choice of orbitals often changes a share by 10 to 60% of itself, and typically moves a centre by 0.1 eV, or by 0.3 for an early metal's d and 0.7 for a metal's p."}, "notes": ["Our DFT code projects the states on free atoms' orbitals, made orthogonal by Löwdin's method, and our own script averages over energy, so counts and shares are approximate.", "A shell's centre is the mean energy of the middle 80% of its filled states, over all its element's atoms, and its marks are the means around their 10% and 90% points. Its count includes its share of the bonds, so a formally empty shell has one too.", "Energies are from the Fermi level, and states are counted down to −12 eV, or −17 for Ta 5d. A shell may have gaps between its marks, so its centre is a mean and needn't be a level. Weight in a distant band can pull a mark far out, and the centre too.", "Densities of states are of both spins, and are converged to about 5%, except beside narrow peaks and in dips. Those at the Fermi level are averaged over about 0.1 eV, so beside a steep edge they take in its tail.", "The rest of the states lies in shells that aren't named, such as most elements' outer s, or in no orbital, as between the atoms. Most metals' empty p shells aren't projected on, so their neighbours' counts and shares take in part of that weight.", "These states are calculated without spin–orbit coupling, which would split Pt 5d and Ta 5d."], "structure": {"cell": {"a": 2.805, "c": 12.7}, "sites": [["Ta", "1a", 0, 0, 0], ["Pt", "2h", 0.5, 0.5, 0.1618], ["Pt", "2h", 0.5, 0.5, 0.388], ["Be", "1b", 0, 0, 0.5], ["Be", "2g", 0, 0, 0.2732]], "relaxed_in": "r²SCAN", "starting_structure": "a guess, made by putting other elements into another crystal's structure, and relaxing or resizing it with learned potentials"}, "values": {"filled_shells": {"Ta 5d": {"electrons_per_atom": 4.0, "centre_eV": -3.0, "lower_mark_eV": -6.3, "upper_mark_eV": -0.6}, "Pt 5d": {"electrons_per_atom": 8.8, "centre_eV": -4.65, "lower_mark_eV": -7.0, "upper_mark_eV": -2.4}}, "states_at_the_fermi_level_per_eV_per_atom": 0.28, "mean_states_per_eV_per_atom_in_ranges_from_the_fermi_level": {"−1.5 to 0 eV": 0.26, "−0.3 to 0 eV": 0.24, "0 to 0.3 eV": 0.32, "0 to 1.5 eV": 0.43}, "shares_at_the_fermi_level_percent": {"Pt 5d": 42, "Ta 5d": 37, "the rest": 21}, "states_at_the_fermi_level_per_eV_per_atom_of_its_element": {"Ta 5d": 0.82, "Pt 5d": 0.24}}, "ground_state": {"method": "r²SCAN", "program": "our DFT code", "energy_above_hull_meV_per_atom": 0, "magnetic_order": "none"}, "notes_on_the_results": {"notes": ["Within 1.5 eV of the Fermi level the density of states, per eV and atom and averaged over about 0.1 eV, is highest (0.55) at +0.95 eV. Within 1.5 eV of the Fermi level it is lowest (0.20) at −0.45 eV."]}, "run_times": {"this_property": ["Our DFT code, r²SCAN single point with density of states (8 atoms, 507 k-points, 3,174-point k-mesh for the density of states): 16 s on 16 vCPUs (Intel Xeon)."]}}